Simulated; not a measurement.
{"material": "Pmn2₁ Cu₂MgSiS₄(010) on Pnma Ca₂Si(001)", "family": "junctions of semiconductors and insulators", "design": {"substrate": "Ca2Si", "film": "Cu2MgSiS4", "fit": 1}, "method": "One abrupt interface between two stoichiometric slabs in vacuum, at 0 K, with the film strained to the substrate. Indices are on the axes of each space group's standard setting. Each crystal was relaxed beforehand in r²SCAN+rVV10 in VASP. The learned potential PET-MAD ranked its faces and endings, and with D3 chose the arrangement, and but for magnetic metals and some other magnets set the film's thinning and inner displacements and each slab's far face, which DFT holds as they are. r²SCAN+rVV10 in our DFT code (PAW, 480 eV, dipole correction) relaxed up to 6 Å on each side of the interface, and the same atoms of each slab alone, for up to three pairs of endings. The values are those of the pair with the highest work of separation less the cost of its two cuts, which is the potential's less what the bare slabs gain in DFT. Band edges are those of the unstrained bulk crystals in HSE06, plus any spin–orbit shift from r²SCAN in VASP, lined up by the atoms' potentials in each slab's middle, and followed to the interface along any field there.", "check_against_measurements": {"summary": "The valence offsets were compared with published measurements on 103 pairs, whatever face was measured, and the conduction offsets on 40, many of them derived from measured gaps. They were 0.91 and 0.93 eV off (root mean square). Half of the valence offsets were within 0.38 eV, but 19 missed by over 1 eV, and the worst by 3.9 eV. Sorted afterwards, those with a face that is said to be made neutral by a partly filled plane, or with a warning of a field, did no better than predicting no change, and those with a gap of over 6 eV were about 1.2 eV off. The work and the dipole are unchecked. About a fifth of the library was added after this comparison: most of its magnets, ordered alloys and semimetals, every crystal of over 24 atoms, and those with Pr, Nd or a noble gas.", "properties": {"valence offset": {"bar": "missed, with a mean error in a change of 0.92 eV, against a bar of 0.35 and 1.76 for predicting no change", "least_change_taken_as_resolved": "0.95 eV"}, "conduction offset": {"bar": "missed, with a mean error in a change of 0.70 eV, against a bar of 0.35 and 1.42 for predicting no change", "least_change_taken_as_resolved": "0.95 eV"}}}, "warnings": ["Nothing tests how far the two crystals would react in time, or whether this interface could be grown. Other faces, endings or oxygen contents can give very different values."], "caution": "Some of these results are doubtful; see the notes after them.", "substrate": {"formula": "Ca2Si", "space_group": "Pnma", "lattice_lengths_A": [7.59, 4.809, 8.998], "face": "(001)", "cells_in_the_ending": 1, "outer_planes_before_relaxing": "Ca, CaSi at 0.8 Å, CaSi at 2.4 Å", "on_the_relaxed_bare_face": "each element's outermost atom lies at a depth of 0.0 Å for Ca and 0.6 Å for Si", "hse06_gap_eV": 0.68, "r2scan_rvv10_gap_without_spin_orbit_coupling_eV": 0.5, "spin_orbit_coupling_included": false, "bare_ionisation_energy_eV": 2.78, "bare_electron_affinity_eV": 2.11}, "film": {"formula": "Cu2MgSiS4", "space_group": "Pmn2_1", "lattice_lengths_A": [7.507, 6.385, 6.154], "face": "(010)", "cells_in_the_ending": 1, "outer_planes_before_relaxing": "Cu₂S₂, MgSiS at 1.0 Å, S at 1.3 Å", "on_the_relaxed_bare_face": "each element's outermost atom lies at a depth of 0.0 Å for S, 0.6 Å for Cu, 1.0 Å for Si and 1.1 Å for Mg", "note": "The lattice lengths are the unstrained crystal's, and the bare levels the strained film's.", "hse06_gap_eV": 3.11, "r2scan_rvv10_gap_without_spin_orbit_coupling_eV": 2.24, "spin_orbit_coupling_included": true, "bare_ionisation_energy_eV": 6.0, "bare_electron_affinity_eV": 2.89}, "fit": "3 cells of Cu₂MgSiS₄(010) on 4 of Ca₂Si(001), with [100] along [100], in 146.0 Å² and 264 atoms; the film is strained by +4.2% and +1.1% in the plane and −2.1% along its normal", "values": {"valence_offset_eV": -1.63, "conduction_offset_eV": 0.8, "work_of_separation_J_per_m2": 1.05, "shortest_distance_across_A": 2.18, "interface_dipole_eV": 1.59, "alignment": "straddling (type I), with the lower conduction edge in Ca₂Si and the higher valence edge in Ca₂Si"}, "standard_errors": {}, "definitions": {"valence_offset_eV": "The film's valence edge less the substrate's.", "conduction_offset_eV": "The film's conduction edge less the substrate's.", "work_of_separation_J_per_m2": "The energy to part the interface into two relaxed slabs, with the film still strained.", "shortest_distance_across_A": "The shortest distance between an atom of the substrate and one of the film.", "interface_dipole_eV": "How far joining raises the film's levels against the substrate's, from where a common vacuum level puts them."}, "search": ["the learned potential PET-MAD, with D3's dispersion, relaxed 32 placings, and has a work of separation of 1.19 J/m² for this one", "Ca₂Si ends, before relaxing and in one cell of its face, in Ca, CaSi at 0.8 Å, CaSi at 2.4 Å", "Cu₂MgSiS₄ ends, before relaxing and in one cell of its face, in Cu₂S₂, MgSiS at 1.0 Å, S at 1.3 Å"], "other_endings": [], "bonding": "shortest distance across 2.18 Å (Cu–Si, the film's atom first); contacts within 1.17 times their covalent radii and 0.7 Å of both atoms' shortest: Cu–Si 2.7 per nm² at 2.18–2.51 Å, Cu–Ca 2.7 per nm² at 2.64–3.25 Å, S–Ca 6.2 per nm² at 2.67–3.09 Å, Mg–Si 0.7 per nm² at 2.74 Å", "structure": {"cell_A": [[0.0, 7.59, 0.0], [-19.236, 0.0, 0.0], [0.0, 0.0, 53.76]], "symbols": "Ca Si Ca Ca Si Ca Ca Si Ca Ca Si Ca Ca Si Ca Ca Si Ca Ca Si Ca Ca Si Ca Ca Si Ca Ca Si Ca Ca Si Ca Ca Si Ca Ca Si Ca Ca Si Ca Ca Si Ca Ca Si Ca Ca Si Ca Ca Si Ca Ca Si Ca Ca Si Ca Ca Si Ca Ca Si Ca Ca Si Ca Ca Si Ca Ca Si Ca Ca Si Ca Ca Si Ca Ca Si Ca Ca Si Ca Ca Si Ca Ca Si Ca Ca Si Ca Ca Si Ca Ca Si Ca Ca Si Ca Ca Si Ca Ca Si Ca Ca Si Ca Ca Si Ca Ca Si Ca S S Cu Cu S Si Mg S S Mg Si S Cu Cu S S S S Cu Cu S Si Mg S S Mg Si S Cu Cu S S S S Cu Cu S Si Mg S S Mg Si S Cu Cu S S S S Cu Cu S Si Mg S S Mg Si S Cu Cu S S S S Cu Cu S Si Mg S S Mg Si S Cu Cu S S S S Cu Cu S Si Mg S S Mg Si S Cu Cu S S S S Cu Cu S Si Mg S S Mg Si S Cu Cu S S S S Cu Cu S Si Mg S S Mg Si S Cu Cu S S S S Cu Cu S Si Mg S S Mg Si S Cu Cu S S", "substrate_atoms": 120, "positions_from_the_learned_potential_A": [[-10.82, 3.54, 7.14], [-13.23, 1.94, 7.77], [-13.23, 6.58, 7.79], [-10.82, 1.07, 9.26], [-10.83, 5.68, 9.41], [-13.23, 3.68, 10.16], [-13.22, 7.48, 11.43], [-10.82, 1.92, 12.11], [-10.82, 4.97, 12.37], [-13.22, 2.62, 13.72], [-13.22, 5.67, 13.98], [-10.82, 0.15, 14.65], [-10.82, 3.94, 15.93], [-13.22, 1.87, 16.6], [-13.22, 6.42, 16.86], [-10.82, 1.17, 18.22], [-10.82, 5.72, 18.48], [-13.22, 3.65, 19.15], [-13.22, 7.44, 20.43], [-10.82, 1.92, 21.1], [-10.82, 4.97, 21.36], [-13.22, 2.62, 22.72], [-13.22, 5.67, 22.98], [-10.88, 0.11, 23.72], [-10.87, 3.84, 24.89], [-13.24, 1.91, 25.69], [-13.32, 6.49, 25.89], [-10.76, 1.05, 27.45], [-10.81, 5.62, 27.09], [-13.29, 3.94, 28.2], [-6.01, 3.54, 7.14], [-8.42, 1.94, 7.77], [-8.42, 6.58, 7.79], [-6.01, 1.07, 9.26], [-6.02, 5.68, 9.41], [-8.42, 3.68, 10.16], [-8.41, 7.48, 11.43], [-6.01, 1.92, 12.11], [-6.01, 4.97, 12.37], [-8.42, 2.62, 13.72], [-8.42, 5.67, 13.98], [-6.01, 0.15, 14.65], [-6.01, 3.94, 15.93], [-8.42, 1.87, 16.6], [-8.42, 6.42, 16.86], [-6.01, 1.17, 18.22], [-6.01, 5.72, 18.48], [-8.42, 3.65, 19.15], [-8.42, 7.44, 20.43], [-6.01, 1.92, 21.1], [-6.01, 4.97, 21.36], [-8.42, 2.62, 22.72], [-8.42, 5.67, 22.98], [-5.95, 0.1, 23.72], [-5.95, 3.82, 24.81], [-8.37, 1.88, 25.62], [-8.42, 6.54, 25.73], [-6.02, 1.02, 27.45], [-5.95, 5.64, 26.98], [-8.29, 3.98, 27.83], [-1.2, 3.54, 7.14], [-3.61, 1.94, 7.77], [-3.62, 6.58, 7.79], [-1.2, 1.07, 9.26], [-1.21, 5.68, 9.41], [-3.61, 3.68, 10.16], [-3.6, 7.48, 11.43], [-1.2, 1.92, 12.11], [-1.2, 4.97, 12.37], [-3.61, 2.62, 13.72], [-3.61, 5.67, 13.98], [-1.2, 0.15, 14.65], [-1.2, 3.94, 15.93], [-3.61, 1.87, 16.6], [-3.61, 6.42, 16.86], [-1.2, 1.17, 18.22], [-1.2, 5.72, 18.48], [-3.61, 3.65, 19.15], [-3.61, 7.44, 20.43], [-1.2, 1.92, 21.1], [-1.2, 4.97, 21.36], [-3.61, 2.62, 22.72], [-3.61, 5.67, 22.98], [-1.19, 0.18, 23.66], [-1.13, 3.81, 25.04], [-3.55, 1.87, 25.62], [-3.43, 6.52, 25.85], [-1.13, 1.0, 27.62], [-1.05, 5.63, 27.55], [-3.6, 3.89, 27.88], [-15.63, 3.54, 7.14], [-18.04, 1.94, 7.77], [-18.04, 6.58, 7.79], [-15.63, 1.07, 9.26], [-15.64, 5.68, 9.41], [-18.03, 3.68, 10.16], [-18.03, 7.48, 11.43], [-15.63, 1.92, 12.11], [-15.63, 4.97, 12.37], [-18.03, 2.62, 13.72], [-18.03, 5.67, 13.98], [-15.63, 0.15, 14.65], [-15.63, 3.94, 15.93], [-18.03, 1.87, 16.6], [-18.03, 6.42, 16.86], [-15.63, 1.17, 18.22], [-15.63, 5.72, 18.48], [-18.03, 3.65, 19.15], [-18.03, 7.44, 20.43], [-15.63, 1.92, 21.1], [-15.63, 4.97, 21.36], [-18.03, 2.62, 22.72], [-18.03, 5.67, 22.98], [-15.63, 0.12, 23.71], [-15.68, 3.89, 24.97], [-18.08, 1.89, 25.64], [-18.09, 6.46, 25.71], [-15.68, 1.04, 27.34], [-15.82, 5.74, 27.26], [-17.96, 3.74, 28.34], [-18.74, 0.3, 46.62], [-18.74, 4.42, 46.62], [-1.64, 0.38, 46.01], [-1.64, 4.33, 46.01], [-2.95, 6.15, 45.83], [-17.97, 6.15, 45.64], [-17.97, 2.36, 45.48], [-2.6, 2.36, 45.45], [-18.6, 6.15, 43.57], [-1.88, 6.15, 43.56], [-1.92, 2.36, 43.4], [-19.0, 2.36, 43.24], [-5.07, 0.46, 42.49], [-5.07, 4.25, 42.5], [-2.75, 0.62, 42.44], [-2.75, 4.09, 42.44], [-18.79, 0.29, 40.35], [-18.79, 4.42, 40.35], [-1.89, 0.45, 40.29], [-1.88, 4.26, 40.29], [-2.97, 6.15, 39.51], [-17.96, 6.15, 39.38], [-17.93, 2.35, 39.24], [-2.6, 2.35, 39.19], [-18.63, 6.15, 37.34], [-1.91, 6.15, 37.3], [-1.92, 2.35, 37.16], [-19.0, 2.35, 37.04], [-5.1, 0.46, 36.24], [-5.09, 4.24, 36.25], [-2.76, 0.62, 36.19], [-2.75, 4.08, 36.18], [-18.75, 0.29, 34.05], [-18.79, 4.41, 34.06], [-1.81, 0.28, 34.11], [-1.91, 4.32, 34.03], [-2.89, 6.16, 33.05], [-17.96, 6.13, 33.07], [-17.98, 2.37, 32.92], [-2.51, 2.25, 33.13], [-18.59, 6.08, 31.0], [-1.79, 6.08, 30.41], [-2.09, 2.36, 31.06], [-19.18, 2.41, 30.62], [-5.12, 0.59, 30.46], [-5.63, 6.03, 29.1], [-2.93, 0.73, 29.91], [-3.2, 4.05, 30.49], [-5.91, 0.3, 46.62], [-5.91, 4.42, 46.62], [-8.05, 0.38, 46.01], [-8.05, 4.33, 46.01], [-9.36, 6.15, 45.83], [-5.15, 6.15, 45.64], [-5.14, 2.36, 45.48], [-9.01, 2.36, 45.45], [-5.77, 6.15, 43.57], [-8.29, 6.15, 43.56], [-8.33, 2.36, 43.4], [-6.18, 2.36, 43.24], [-11.48, 0.46, 42.49], [-11.48, 4.25, 42.5], [-9.17, 0.62, 42.44], [-9.17, 4.09, 42.44], [-5.96, 0.29, 40.35], [-5.96, 4.42, 40.35], [-8.3, 0.45, 40.29], [-8.3, 4.26, 40.29], [-9.38, 6.15, 39.51], [-5.14, 6.15, 39.38], [-5.11, 2.35, 39.24], [-9.01, 2.35, 39.19], [-5.81, 6.15, 37.34], [-8.32, 6.15, 37.3], [-8.34, 2.35, 37.16], [-6.17, 2.35, 37.04], [-11.51, 0.46, 36.24], [-11.5, 4.24, 36.25], [-9.17, 0.62, 36.19], [-9.17, 4.08, 36.18], [-5.86, 0.38, 34.07], [-5.9, 4.45, 34.07], [-8.16, 0.37, 34.12], [-8.23, 4.29, 34.07], [-9.42, 6.15, 33.31], [-5.02, 6.2, 33.17], [-5.01, 2.47, 32.85], [-8.93, 2.3, 33.1], [-6.01, 6.26, 31.23], [-8.46, 6.15, 31.11], [-8.43, 2.36, 31.04], [-6.33, 2.48, 30.54], [-11.48, 0.57, 30.56], [-11.36, 6.06, 29.19], [-9.28, 0.66, 29.98], [-9.44, 4.05, 30.25], [-12.33, 0.3, 46.62], [-12.32, 4.42, 46.62], [-14.47, 0.38, 46.01], [-14.46, 4.33, 46.01], [-15.78, 6.15, 45.83], [-11.56, 6.15, 45.64], [-11.56, 2.36, 45.48], [-15.43, 2.36, 45.45], [-12.18, 6.15, 43.57], [-14.7, 6.15, 43.56], [-14.75, 2.36, 43.4], [-12.59, 2.36, 43.24], [-17.9, 0.46, 42.49], [-17.89, 4.25, 42.5], [-15.58, 0.62, 42.44], [-15.58, 4.09, 42.44], [-12.38, 0.29, 40.35], [-12.37, 4.42, 40.35], [-14.71, 0.45, 40.29], [-14.71, 4.26, 40.29], [-15.8, 6.15, 39.51], [-11.55, 6.15, 39.38], [-11.52, 2.35, 39.24], [-15.42, 2.35, 39.19], [-12.22, 6.15, 37.34], [-14.73, 6.15, 37.3], [-14.75, 2.35, 37.16], [-12.59, 2.35, 37.04], [-17.92, 0.46, 36.24], [-17.91, 4.24, 36.25], [-15.58, 0.62, 36.19], [-15.58, 4.08, 36.18], [-12.38, 0.33, 34.09], [-12.38, 4.42, 34.11], [-14.69, 0.4, 34.07], [-14.69, 4.29, 34.07], [-15.8, 6.13, 33.23], [-11.57, 6.16, 33.17], [-11.45, 2.41, 33.01], [-15.45, 2.35, 33.09], [-12.4, 6.17, 31.15], [-14.93, 6.04, 30.98], [-14.81, 2.27, 31.09], [-12.67, 2.42, 30.76], [-17.97, 0.56, 30.25], [-18.05, 6.47, 28.35], [-15.68, 0.61, 30.09], [-15.53, 3.89, 29.92]], "relaxed_positions_A": [[-10.82, 3.54, 7.14], [-13.23, 1.94, 7.77], [-13.23, 6.58, 7.79], [-10.82, 1.07, 9.26], [-10.83, 5.68, 9.41], [-13.23, 3.68, 10.16], [-13.22, 7.48, 11.43], [-10.82, 1.92, 12.11], [-10.82, 4.97, 12.37], [-13.22, 2.62, 13.72], [-13.22, 5.67, 13.98], [-10.82, 0.15, 14.65], [-10.82, 3.94, 15.93], [-13.22, 1.87, 16.6], [-13.22, 6.42, 16.86], [-10.82, 1.17, 18.22], [-10.82, 5.72, 18.48], [-13.22, 3.65, 19.15], [-13.22, 7.44, 20.43], [-10.82, 1.92, 21.1], [-10.82, 4.97, 21.36], [-13.22, 2.62, 22.72], [-13.22, 5.67, 22.98], [-10.88, 0.11, 23.68], [-10.86, 3.86, 24.89], [-13.22, 1.94, 25.7], [-13.32, 6.51, 25.89], [-10.73, 1.08, 27.43], [-10.8, 5.64, 27.12], [-13.3, 3.94, 28.17], [-6.01, 3.54, 7.14], [-8.42, 1.94, 7.77], [-8.42, 6.58, 7.79], [-6.01, 1.07, 9.26], [-6.02, 5.68, 9.41], [-8.42, 3.68, 10.16], [-8.41, 7.48, 11.43], [-6.01, 1.92, 12.11], [-6.01, 4.97, 12.37], [-8.42, 2.62, 13.72], [-8.42, 5.67, 13.98], [-6.01, 0.15, 14.65], [-6.01, 3.94, 15.93], [-8.42, 1.87, 16.6], [-8.42, 6.42, 16.86], [-6.01, 1.17, 18.22], [-6.01, 5.72, 18.48], [-8.42, 3.65, 19.15], [-8.42, 7.44, 20.43], [-6.01, 1.92, 21.1], [-6.01, 4.97, 21.36], [-8.42, 2.62, 22.72], [-8.42, 5.67, 22.98], [-5.96, 0.11, 23.69], [-5.95, 3.85, 24.81], [-8.35, 1.92, 25.65], [-8.41, 6.57, 25.73], [-5.99, 1.06, 27.42], [-5.92, 5.66, 27.02], [-8.3, 4.01, 27.84], [-1.2, 3.54, 7.14], [-3.61, 1.94, 7.77], [-3.62, 6.58, 7.79], [-1.2, 1.07, 9.26], [-1.21, 5.68, 9.41], [-3.61, 3.68, 10.16], [-3.6, 7.48, 11.43], [-1.2, 1.92, 12.11], [-1.2, 4.97, 12.37], [-3.61, 2.62, 13.72], [-3.61, 5.67, 13.98], [-1.2, 0.15, 14.65], [-1.2, 3.94, 15.93], [-3.61, 1.87, 16.6], [-3.61, 6.42, 16.86], [-1.2, 1.17, 18.22], [-1.2, 5.72, 18.48], [-3.61, 3.65, 19.15], [-3.61, 7.44, 20.43], [-1.2, 1.92, 21.1], [-1.2, 4.97, 21.36], [-3.61, 2.62, 22.72], [-3.61, 5.67, 22.98], [-1.21, 0.18, 23.6], [-1.12, 3.84, 25.01], [-3.54, 1.89, 25.63], [-3.42, 6.54, 25.83], [-1.15, 1.04, 27.56], [-0.99, 5.65, 27.53], [-3.57, 3.89, 27.87], [-15.63, 3.54, 7.14], [-18.04, 1.94, 7.77], [-18.04, 6.58, 7.79], [-15.63, 1.07, 9.26], [-15.64, 5.68, 9.41], [-18.03, 3.68, 10.16], [-18.03, 7.48, 11.43], [-15.63, 1.92, 12.11], [-15.63, 4.97, 12.37], [-18.03, 2.62, 13.72], [-18.03, 5.67, 13.98], [-15.63, 0.15, 14.65], [-15.63, 3.94, 15.93], [-18.03, 1.87, 16.6], [-18.03, 6.42, 16.86], [-15.63, 1.17, 18.22], [-15.63, 5.72, 18.48], [-18.03, 3.65, 19.15], [-18.03, 7.44, 20.43], [-15.63, 1.92, 21.1], [-15.63, 4.97, 21.36], [-18.03, 2.62, 22.72], [-18.03, 5.67, 22.98], [-15.61, 0.13, 23.67], [-15.68, 3.91, 24.96], [-18.06, 1.93, 25.68], [-18.07, 6.52, 25.66], [-15.65, 1.06, 27.33], [-15.82, 5.75, 27.29], [-17.95, 3.72, 28.32], [-18.76, 0.28, 46.67], [-18.75, 4.4, 46.67], [-1.66, 0.37, 46.06], [-1.66, 4.31, 46.06], [-2.97, 6.14, 45.89], [-17.99, 6.14, 45.7], [-17.98, 2.34, 45.53], [-2.62, 2.34, 45.5], [-18.61, 6.14, 43.63], [-1.89, 6.14, 43.62], [-1.94, 2.34, 43.46], [-19.02, 2.34, 43.29], [-5.09, 0.44, 42.55], [-5.09, 4.24, 42.55], [-2.77, 0.61, 42.49], [-2.77, 4.08, 42.49], [-18.8, 0.28, 40.41], [-18.8, 4.4, 40.41], [-1.9, 0.43, 40.35], [-1.9, 4.24, 40.35], [-2.99, 6.13, 39.56], [-17.98, 6.13, 39.43], [-17.95, 2.34, 39.3], [-2.62, 2.34, 39.25], [-18.65, 6.13, 37.4], [-1.92, 6.13, 37.35], [-1.94, 2.34, 37.22], [-19.01, 2.34, 37.09], [-5.11, 0.45, 36.3], [-5.11, 4.23, 36.3], [-2.77, 0.61, 36.24], [-2.77, 4.07, 36.24], [-18.77, 0.27, 34.11], [-18.8, 4.39, 34.12], [-1.84, 0.29, 34.14], [-1.92, 4.29, 34.08], [-2.94, 6.14, 33.16], [-17.99, 6.11, 33.11], [-18.01, 2.35, 32.93], [-2.55, 2.24, 33.14], [-18.58, 6.03, 31.04], [-1.69, 6.04, 30.15], [-2.11, 2.35, 31.08], [-19.19, 2.38, 30.64], [-5.11, 0.56, 30.45], [-5.64, 6.01, 29.16], [-2.91, 0.71, 29.93], [-3.18, 4.07, 30.51], [-5.93, 0.28, 46.67], [-5.93, 4.4, 46.67], [-8.07, 0.37, 46.06], [-8.07, 4.31, 46.06], [-9.38, 6.14, 45.89], [-5.16, 6.14, 45.7], [-5.16, 2.34, 45.53], [-9.03, 2.34, 45.5], [-5.79, 6.14, 43.63], [-8.31, 6.14, 43.62], [-8.35, 2.34, 43.46], [-6.2, 2.34, 43.29], [-11.5, 0.44, 42.55], [-11.5, 4.24, 42.55], [-9.18, 0.61, 42.49], [-9.18, 4.08, 42.49], [-5.98, 0.28, 40.41], [-5.98, 4.4, 40.41], [-8.31, 0.43, 40.35], [-8.31, 4.24, 40.35], [-9.4, 6.13, 39.56], [-5.15, 6.13, 39.43], [-5.13, 2.34, 39.3], [-9.03, 2.34, 39.25], [-5.82, 6.13, 37.4], [-8.34, 6.13, 37.35], [-8.35, 2.34, 37.22], [-6.19, 2.34, 37.09], [-11.52, 0.45, 36.3], [-11.52, 4.23, 36.3], [-9.18, 0.61, 36.24], [-9.18, 4.07, 36.24], [-5.9, 0.37, 34.13], [-5.95, 4.43, 34.14], [-8.21, 0.37, 34.15], [-8.26, 4.27, 34.11], [-9.45, 6.14, 33.35], [-5.06, 6.18, 33.24], [-5.05, 2.46, 32.88], [-8.97, 2.29, 33.12], [-6.03, 6.24, 31.28], [-8.48, 6.15, 31.12], [-8.44, 2.34, 31.07], [-6.33, 2.44, 30.61], [-11.5, 0.54, 30.55], [-11.33, 6.01, 29.24], [-9.3, 0.65, 30.01], [-9.45, 4.04, 30.27], [-12.34, 0.28, 46.67], [-12.34, 4.4, 46.67], [-14.48, 0.37, 46.06], [-14.48, 4.31, 46.06], [-15.79, 6.14, 45.89], [-11.58, 6.14, 45.7], [-11.57, 2.34, 45.53], [-15.44, 2.34, 45.5], [-12.2, 6.14, 43.63], [-14.72, 6.14, 43.62], [-14.76, 2.34, 43.46], [-12.61, 2.34, 43.29], [-17.91, 0.44, 42.55], [-17.91, 4.24, 42.55], [-15.6, 0.61, 42.49], [-15.59, 4.08, 42.49], [-12.39, 0.28, 40.41], [-12.39, 4.4, 40.41], [-14.73, 0.43, 40.35], [-14.72, 4.24, 40.35], [-15.81, 6.13, 39.56], [-11.56, 6.13, 39.43], [-11.54, 2.34, 39.3], [-15.44, 2.34, 39.25], [-12.24, 6.13, 37.4], [-14.75, 6.13, 37.35], [-14.77, 2.34, 37.22], [-12.6, 2.34, 37.09], [-17.94, 0.45, 36.3], [-17.93, 4.23, 36.3], [-15.6, 0.61, 36.24], [-15.59, 4.07, 36.24], [-12.39, 0.32, 34.14], [-12.41, 4.4, 34.16], [-14.71, 0.38, 34.11], [-14.71, 4.28, 34.11], [-15.81, 6.12, 33.24], [-11.61, 6.15, 33.19], [-11.48, 2.4, 33.01], [-15.48, 2.33, 33.12], [-12.44, 6.14, 31.17], [-14.98, 6.04, 30.94], [-14.83, 2.27, 31.11], [-12.69, 2.4, 30.78], [-18.0, 0.5, 30.28], [-17.98, 6.45, 28.3], [-15.71, 0.61, 30.09], [-15.54, 3.88, 29.93]], "largest_force_eV_per_A": 0.041}, "notes_on_the_results": {"warnings": ["In the slab of Cu₂MgSiS₄, the elements' potentials have shifted from the bulk's by amounts that differ by 0.27 eV, and their mean places its edges.", "The joined cell has rearranged, moving an atom of Cu in Cu₂MgSiS₄ by 2.8 Å, and another search could end elsewhere.", "The crystals have begun to react or mix, and the values include that. These atoms have lost at least half of their shortest bonds to their own crystal, and are bonded to the other: 2 Cu of Cu₂MgSiS₄ (from S to Si) and 3 S of Cu₂MgSiS₄ (from Cu to Ca)."]}, "run_times": ["structure search with the learned potential PET-MAD and D3 (264 atoms): 444 s on 16 vCPUs (Intel Xeon).", "r²SCAN+rVV10 potentials and edges of a bulk crystal in our DFT code, 2 runs (12 to 16 atoms): 7 to 19 s each on 16 vCPUs (AMD EPYC, Intel Xeon).", "HSE06 band edges of a bulk crystal in our DFT code, 2 runs (12 to 16 atoms): 19 to 22 s each on 16 vCPUs (Intel Xeon).", "r²SCAN+rVV10 relaxation of a slab in our DFT code, 3 runs (120 to 264 atoms): 138 to 3,275 s each on 16 vCPUs (Intel Xeon).", "r²SCAN+rVV10 single point of a slab in our DFT code (264 atoms): 925 s on 60 vCPUs (Intel Xeon).", "r²SCAN+rVV10 single point of a slab in our DFT code, 2 runs (120 to 144 atoms): 154 to 249 s each on 16 vCPUs (Intel Xeon)."]}